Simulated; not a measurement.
{"series": "Pairs of Si on a site of La with a defect on a site of O in hexagonal La2O3, at the charge +2", "what_changes": "the partner", "about": "These values are gathered from the members' own records, and the series may have further members that aren't given here. A pair of members is compared in the methods that have both. The methods disagree on it if two put it in opposite orders, each by more than any stated margin, and it's otherwise too close to tell if one is within that margin. Signs are counted likewise. A percentage is null where the mean size is within the margin. Agreement between methods doesn't show that they're right.", "quantities": [{"quantity": "the relaxation volume with the Fermi level tied to the conduction band's edge, in Å³", "methods_and_checks": ["Plane-wave PAW DFT, from supercells' stresses, with each method on its own lattice. Against measurements, and as a share of their mean size, HSE06 missed the volumes of 12 dopants in Si, Ge, GaAs and diamond by 20% on average, the pressure shifts of 16 levels in Si, Ge, GaAs and InP by 19%, and the traceless dipoles of 6 defects in Si and diamond by 26%, with every clear sign right. Most of those levels' shifts are largely the band's own. No other host was checked, and so no oxide or nitride."], "members": [{"member": "F on a site of O", "HSE06": 2.2, "DD-r²SCAN": -0.2}, {"member": "N on a site of O", "HSE06": -0.6, "DD-r²SCAN": -2.8, "r²SCAN": -2.4}, {"member": "a vacancy of O", "note": "This volume depends on the supercell, as a larger one changed it by +0.8 Å³ in r²SCAN, or 4% of the host's volume per atom."}]}]}